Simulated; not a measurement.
{"film": "amorphous In–Ga–Zn oxide (In:Ga:Zn = 2:3:1)", "defect": "an oxygen vacancy", "series": "Oxygen vacancies in amorphous In–Ga–Zn oxide (In:Ga:Zn = 2:3:1), from site to site", "method": "Plane-wave PAW DFT in our DFT code, at the one k-point (¼, ¼, ¼) and at the film's own fixed lattice. r²SCAN found the structures, with the middle of a smooth cutoff at 330 eV in the searches and then at 540 eV. HSE06, DD-PBE0 and HISS are single points at those structures, at 510 eV. DD-PBE0 has 1/ε∞ = 0.282 of exact exchange, by the film's calculated ε∞, and HISS is a double range-separated hybrid. An even number of electrons was relaxed without spin, and then tested for a lower magnetic state in r²SCAN, but in the hybrids only at saddles with a narrow gap. \"HSE06, relaxed\" is no single point, but has each structure converged again in HSE06. At each charge DFT relaxed starting structures about the site, and for a full shell that stayed there a learned potential proposed more. The lowest form at the site was taken, which needn't be the lowest in the cell. Where hops were searched, it then settled, step by step, into any lower minimum that it reaches with its electrons kept, either over less than 0.2 eV or, if that minimum is no hop away, by a way no higher than its lowest hop. Values are for the settled form unless they say otherwise. A vacancy lies at that O site of the perfect film which is left over when all O are matched to those by the least movement, so it can move while trapped electrons stay on some of the same metals. An ionised one often settles at another site, and its main level then includes that move. Annealing, which wasn't done, would let an ionised one find lower sites and the glass close up further about it, and so raise its levels. A hop moves an O or H by over 1.5 Å to another site, or changes what an H is bonded to. It keeps any trapped electrons at every minimum and saddle on its way, and in r²SCAN has a barrier back of at least 0.15 eV. Its barrier is r²SCAN's highest saddle over the start, with no zero-point energy or correction for images. Where it has several, those within 0.1 eV of that one were tested too, and some lower ones, as where its prefactor is large. Its rate adds the waiting time over any of them that lengthens the wait by a quarter or more in some method. An untested one may still be the slowest. A rate is along that one way, and counts no time in any minimum but the start. A hop's end may fall further. A single hop may be undone, so these aren't the activation energies of diffusion. Climbing-image nudged elastic bands (NEBs) ran towards the likeliest neighbouring minima. A saddle was sought at each hump, and any that converged was relaxed down both sides, until saddles, or NEBs with no hump, joined the two ends, or a few rounds had run. The lowest hops found are given, with each sort of end in turn. Rates are from harmonic transition-state theory with quantum modes and no thermal expansion, times Skodje and Truhlar's tunnelling factor for a parabolic barrier. A prefactor is one saddle's rate divided by exp(−barrier/kT), so it includes the zero-point energy, which the barrier leaves out. Every method's rate has r²SCAN's prefactor, in which any other mode within 15 cm⁻¹ of zero counts as 15. The modes are the whole cell's, at the lower cutoff. Structures and charges are r²SCAN's. In, Ga and Zn count as bonded to O within 2.65, 2.35 and 2.5 Å, and to H within 2.45, 2.2 and 2.25. A bond to O is broken or made if it passes that by 0.15 Å on both sides. Coordinates are in Å from the O, the vacant site, the H or the middle of two H.", "film's_making": "The film is modelled by 8 cubic, periodic and stoichiometric cells of 174 atoms, with no surface and no hydrogen of their own. A learned potential cooled each from a melt, at 10 K/ps from 1,900 to 700 K, at no pressure. r²SCAN relaxed the cells to zero pressure, though a cube keeps a shear stress of about 1 GPa, and aged them: it put a vacancy (neutral, and +2) or a proton at each O, or a hydride beside each metal atom, relaxed, undid that and relaxed again, and kept any form that was over 0.04 eV lower with no O–O or metal–metal bond. A wider search can still find lower ones. A sputtered or ALD film isn't made so, and its structure may differ.", "known_errors": "At 34 sites r²SCAN's search was repeated with twice the effort and another seed. Of their 50 lowest barriers, 37 stayed within 0.05 eV. The rest moved by a median of 24%, and three several-fold, mostly as the defect began in another form. At the full cutoff and with opposite finite differences, 12 hops' r²SCAN prefactors moved by 0.08 of a decade (root mean square; 20%), but the harmonic approximation itself wasn't tested. Converged again in cells eight times as large, in r²SCAN at the lower cutoff, 61 barriers moved by 0.10 eV (root mean square; 12% of their mean), and most where the defect rearranges the film widely. Nine more had saddles whose filled level lay over r²SCAN's conduction edge or within 0.3 eV of it, and at least four of those ionised. Even with their electrons kept at the defect, the nine fell by 25% on average (17% in HSE06 at those structures), and two by over 75%. At the same structures, 31 r²SCAN barriers differed in VASP by 0.05 eV (root mean square; 6%). Against the RPA at the same structures, 36 barriers of defects with H were on average 12% lower in r²SCAN, and 7 to 8% in HSE06 and DD-PBE0, while HISS's scattered by 12%. For 24 of bare vacancies, the root mean square difference was 5% in HSE06 and DD-PBE0, 10% in r²SCAN and 14% in HISS. ", "lab_check": "We found no measured barrier or rate that is known to be this defect's, so these values are unchecked. Models of films' anneals and transistors' drift that were built on like calculations have missed their tests against measurements.", "cell": {"atoms": "In24 Ga36 Zn12 O102", "side_Å": 13.03, "film's_density_g/cm³": 5.81}, "site": "cell 1, site 82 (In2GaZn), an O that was chosen at random, apart from its cell's others", "charges": [{"charge": "+2", "start": {"vacant_O_site_in_the_perfect_film": {"its_metals_(and_how_many_O_each_has)": "Ga at 1.86 Å (4 O), Zn at 2.05 Å (4 O), In at 2.10 Å (6 O), In at 2.30 Å (6 O)", "Bader_charge_e": -1.3, "electron's_potential_energy_over_the_mean_at_O_eV": 0.0}}, "search": "12 relaxations at neighbouring places, 17 NEBs and 19 saddles, after pooling with another search in this cell", "hops": [{"hop": "the vacancy moves", "saddles_on_the_way": 2, "film's_change": {"furthest_move": "O by 1.99 Å", "move_over_0.5_Å": "7 O and 1 In", "bonds_broken": "3 In–O, 4 Ga–O and 1 Zn–O", "bonds_made": "1 In–O, 4 Ga–O and 1 Zn–O"}, "saddle": {"its_unstable_mode_moves_most": "O", "moving_O's_metals": "Zn at 1.95 Å (4 O), In at 2.07 Å (5 O), Ga at 2.20 Å (5 O)", "atoms_within_3.5_Å_of_the_moving_O_xyz": "O 0.00 0.00 0.00; Zn 1.60 -0.04 -1.11; In -1.73 1.12 -0.14; Ga -1.18 -1.81 0.38; Ga 1.14 1.83 1.03; O -0.78 1.86 1.71; O -0.39 -1.58 2.15; O -0.26 -2.47 -1.23; O -2.72 -0.71 0.35; O 2.16 1.77 -0.58; O -1.03 1.72 -2.15; O 2.53 -1.54 -0.15; O 1.72 0.65 2.36; In 1.59 -2.16 1.74; In -0.27 0.26 3.20; O 1.26 -0.62 -2.92; Ga -0.29 -1.63 -2.84", "imaginary_wavenumber_cm⁻¹": 154}, "end": {"metals_about_the_emptied_site": "Ga2Zn2"}, "end_over_the_start_eV": {"r²SCAN": 0.53, "HSE06": 0.47, "DD-PBE0": 0.46, "HISS": 0.43, "HSE06, relaxed": 0.48}, "barrier_eV": {"r²SCAN": 0.96, "HSE06": 1.04, "DD-PBE0": 1.08, "HISS": 1.26, "HSE06, relaxed": 1.05}, "barrier's_range_across_methods": {"eV": 0.3, "percent_of_their_mean": 28}, "repeats": [{"method": "Exact exchange with RPA correlation in our DFT code, on r²SCAN's orbitals, with a screening cutoff of 200 eV and at the same k-point and structures. The program warns of so coarse a mesh, but in one InGaZnO₄ cell a 2×2×2 one moved a level and two barriers by under 0.01 eV (about 1% of a barrier).", "barrier_eV": 1.02}, {"method": "r²SCAN in VASP 6.6.1, with its usual PAW potentials (In_d, Ga_d, Zn, O and H), at 600 eV and at the same k-point and structures. Where a filled level lies within 0.5 eV of the conduction edge, the lower of a singlet and a triplet is taken. A charged cell's PBEsol start warns of BRMIX, as it begins from neutral atoms.", "barrier_eV": 0.89}], "zero-point_change_eV": -0.04, "rates": {"100 °C": {"prefactor_THz": 2.4, "log10_of_the_rate_per_second": {"r²SCAN": -0.6, "HSE06": -1.7, "DD-PBE0": -2.2, "HISS": -4.6, "HSE06, relaxed": -1.8}, "range_in_decades": 4.1}, "250 °C": {"prefactor_THz": 1.9, "log10_of_the_rate_per_second": {"r²SCAN": 3.0, "HSE06": 2.2, "DD-PBE0": 1.9, "HISS": 0.1, "HSE06, relaxed": 2.1}, "range_in_decades": 2.9}, "400 °C": {"prefactor_THz": 1.7, "log10_of_the_rate_per_second": {"r²SCAN": 5.1, "HSE06": 4.4, "DD-PBE0": 4.1, "HISS": 2.8, "HSE06, relaxed": 4.3}, "range_in_decades": 2.3}}}, {"hop": "the vacancy moves", "saddles_on_the_way": 4, "film's_change": {"furthest_move": "Zn by 2.29 Å", "move_over_0.5_Å": "2 Zn, 8 O, 1 Ga and 1 In", "bonds_broken": "4 In–O, 3 Ga–O and 3 Zn–O", "bonds_made": "1 In–O, 2 Ga–O and 6 Zn–O"}, "saddle": {"its_unstable_mode_moves_most": "O", "moving_O's_metals": "In at 2.04 Å (5 O), In at 2.04 Å (5 O), Zn at 2.07 Å (4 O)", "atoms_within_3.5_Å_of_the_moving_O_xyz": "O 0.00 0.00 0.00; In 0.38 1.70 -1.06; In -1.62 -0.72 1.02; Zn 1.52 -1.40 0.08; Ga 1.20 0.52 2.23; O 2.45 0.11 0.91; O -0.60 -2.59 0.70; O -0.71 0.17 2.82; O -0.96 2.78 0.45; O 1.24 -2.43 -1.52; O 1.30 0.78 -2.79; O -3.27 0.54 0.81; O -2.03 -2.36 -1.55; O 1.80 2.98 -0.34", "imaginary_wavenumber_cm⁻¹": 104}, "end": {"metals_about_the_emptied_site": "In2Ga"}, "end_over_the_start_eV": {"r²SCAN": 1.43, "HSE06": 1.36, "DD-PBE0": 1.34, "HISS": 1.39, "HSE06, relaxed": 1.38}, "barrier_eV": {"r²SCAN": 1.71, "HSE06": 1.69, "DD-PBE0": 1.68, "HISS": 1.77, "HSE06, relaxed": 1.71}, "barrier's_range_across_methods": {"eV": 0.09, "percent_of_their_mean": 5}, "zero-point_change_eV": -0.01, "rates": {"100 °C": {"prefactor_THz": 2.3, "log10_of_the_rate_per_second": {"r²SCAN": -10.7, "HSE06": -10.5, "DD-PBE0": -10.4, "HISS": -11.6, "HSE06, relaxed": -10.7}, "range_in_decades": 1.2}, "250 °C": {"prefactor_THz": 2.3, "log10_of_the_rate_per_second": {"r²SCAN": -4.1, "HSE06": -3.9, "DD-PBE0": -3.9, "HISS": -4.7, "HSE06, relaxed": -4.1}, "range_in_decades": 0.8}, "400 °C": {"prefactor_THz": 2.4, "log10_of_the_rate_per_second": {"r²SCAN": -0.4, "HSE06": -0.3, "DD-PBE0": -0.2, "HISS": -0.9, "HSE06, relaxed": -0.4}, "range_in_decades": 0.6}}}, {"hop": "the vacancy moves", "saddles_on_the_way": 4, "at_the_highest": "a rearrangement on the way", "film's_change": {"furthest_move": "Zn by 2.32 Å", "move_over_0.5_Å": "1 Zn, 5 O, 1 Ga and 1 In", "bonds_broken": "6 In–O, 1 Ga–O and 2 Zn–O", "bonds_made": "3 In–O, 1 Ga–O and 4 Zn–O"}, "saddle": {"its_unstable_mode_moves_most": "Ga", "moving_O's_metals": "In at 2.16 Å (6 O), In at 2.18 Å (5 O)", "atoms_within_3.5_Å_of_the_moving_O_xyz": "O 0.00 0.00 0.00; In -1.80 -0.24 -1.17; In 2.04 -0.74 -0.21; Ga -0.98 -0.97 2.03; O -1.73 -1.81 0.64; In -1.51 2.03 1.22; O -0.87 0.68 2.66; O 2.69 0.93 0.89; O 2.35 0.29 -2.00; O -2.98 0.91 0.30; O -0.96 -0.83 -3.07; O 0.41 3.17 1.26; Ga 1.91 2.25 1.88", "imaginary_wavenumber_cm⁻¹": 153}, "end": {"metals_about_the_emptied_site": "In3"}, "end_over_the_start_eV": {"r²SCAN": 1.37, "HSE06": 1.4, "DD-PBE0": 1.37, "HISS": 1.37, "HSE06, relaxed": 1.42}, "barrier_eV": {"r²SCAN": 1.74, "HSE06": 1.82, "DD-PBE0": 1.81, "HISS": 1.87, "HSE06, relaxed": 1.84}, "barrier's_range_across_methods": {"eV": 0.13, "percent_of_their_mean": 7}, "zero-point_change_eV": -0.01, "rates": {"100 °C": {"prefactor_THz": 9.0, "log10_of_the_rate_per_second": {"r²SCAN": -10.5, "HSE06": -11.6, "DD-PBE0": -11.5, "HISS": -12.3, "HSE06, relaxed": -11.9}, "range_in_decades": 1.8}, "250 °C": {"prefactor_THz": 9.8, "log10_of_the_rate_per_second": {"r²SCAN": -3.7, "HSE06": -4.5, "DD-PBE0": -4.5, "HISS": -5.0, "HSE06, relaxed": -4.7}, "range_in_decades": 1.3}, "400 °C": {"prefactor_THz": 10.0, "log10_of_the_rate_per_second": {"r²SCAN": 0.0, "HSE06": -0.6, "DD-PBE0": -0.6, "HISS": -1.0, "HSE06, relaxed": -0.8}, "range_in_decades": 1.0}}}]}, {"charge": "0", "start": {"vacant_O_site_in_the_perfect_film": {"its_metals_(and_how_many_O_each_has)": "Ga at 1.86 Å (4 O), Zn at 2.05 Å (4 O), In at 2.10 Å (6 O), In at 2.30 Å (6 O)", "Bader_charge_e": -1.3, "electron's_potential_energy_over_the_mean_at_O_eV": 0.0}, "trapped_electrons": {"of_the_highest_filled_level": "Ga with 3 O has 19% (and gains 0.62 e), In with 4 O has 15% (and gains 0.47 e)", "closest_of_those_metals": "Ga–In at 2.75 Å, against 3.57 in the perfect film"}}, "search": "13 relaxations at neighbouring places, 10 NEBs and 17 saddles", "ionising": "It can give electrons to the conduction band. In r²SCAN the lowest such way found has its top 0.27 eV over the start. That is only an upper bound, and has no rate, since the band lies well over its true edge at this k-point.", "hops": "None with a converged saddle and its electrons trapped all the way was found within about 3.5 eV, which doesn't show that there is none."}], "note_on_the_runs": "A run of rough relaxations has up to four, with the time of all and the steps of the longest.", "run_times": ["rough r²SCAN relaxations of a search, in our DFT code, 7 runs (173 atoms): 89 to 357 s each on 8 vCPUs (AMD EPYC).", "rough r²SCAN bands, with their saddles and descents, in our DFT code, 27 runs (173 atoms): 139 to 4,394 s each on 8 vCPUs (AMD EPYC, Intel Xeon).", "a rough r²SCAN saddle and its descents, in our DFT code, 2 runs (173 atoms): 293 to 303 s each on 4 vCPUs (AMD EPYC).", "r²SCAN saddle search and single point, in our DFT code, 4 runs (173 atoms): 208 to 388 s each on 8 vCPUs (AMD EPYC, AMD EPYC 9755).", "single points in HSE06, DD-PBE0, HISS, with the search for lower states, in our DFT code, 6 runs (173 atoms): 39 to 72 s each on one H100.", "HSE06 saddle search and single point, in our DFT code, 3 runs (173 atoms): 29 to 36 s each on one H100.", "r²SCAN relaxation and single point, in our DFT code, 3 runs (173 atoms): 173 to 290 s each on 8 vCPUs (AMD EPYC, AMD EPYC 9755).", "HSE06 relaxation and single point, in our DFT code, 3 runs (173 atoms): 23 to 28 s each on one H100.", "the whole cell's rough r²SCAN force constants, by finite differences, in our DFT code, 2 runs (173 atoms): 12,775 to 13,093 s each on 4 vCPUs (AMD EPYC).", "the whole cell's rough r²SCAN force constants, by finite differences, in our DFT code, 3 runs (173 atoms): 175 to 255 s each on one H100.", "single point with r²SCAN, then the RPA, in our DFT code, 2 runs (173 atoms): 97 to 100 s each on one H100.", "single points in r²SCAN, HSE06, DD-PBE0, HISS, with the search for lower states, in our DFT code, 2 runs (173 atoms): 42 to 47 s each on one H100."]}